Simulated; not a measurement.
{"material": "I4/mmm MoSi₂(101) on P4mm PbTiO₃(100)", "family": "metals on semiconductors and insulators", "design": {"substrate": "PbTiO3", "film": "MoSi2", "fit": 1}, "method": "One abrupt interface between two stoichiometric slabs in vacuum, at 0 K, with the film strained to the substrate. Indices are on the axes of each space group's standard setting. Each crystal was relaxed beforehand in r²SCAN+rVV10 in VASP. The learned potential PET-MAD ranked its faces and endings, and with D3 chose the arrangement, and but for magnetic metals and some other magnets set the film's thinning and inner displacements and each slab's far face, which DFT holds as they are. r²SCAN+rVV10 in our DFT code (PAW, 480 eV, dipole correction) relaxed up to 6 Å on each side of the interface, and the same atoms of each slab alone, for up to three pairs of endings. The values are those of the pair with the highest work of separation less the cost of its two cuts, which is the potential's less what the bare slabs gain in DFT. Band edges are those of the unstrained bulk crystals in HSE06, plus any spin–orbit shift from r²SCAN in VASP, lined up by the atoms' potentials in each slab's middle, and followed to the interface along any field there.", "check_against_measurements": {"summary": "The barriers were compared with published measurements on 249 pairs, whatever face was measured and with a pair's two barriers related by its measured gap, and were 0.45 eV off for electrons and 0.53 for holes (root mean square), with the largest misses on wide gaps. Their differences between two substrates under one metal beat predicting none, though for electrons only narrowly without the gaps of over 5 eV, but those between two metals on one substrate didn't: they were 0.44 eV off against 0.38, though 70% of those measured at 0.2 eV or more had the right sign. The works were compared with those of 62 pairs, mostly from liquid drops on ceramics or glass and then raised by 28% (the median by which the solid metals' calculated surface energies exceed their liquids' measured surface tensions), and were 0.76 J/m² too high on average, most of all on nitrides, SiC and diamond, and their differences were worse than predicting none (1.04 against 0.54 J/m²). The dipole is unchecked. Where two metals' barriers were calculated to differ by 0.65 eV or more, the measured difference was typically a third of that, so a ranking of metals is the calculation's, and may not hold in real contacts. The 25 electron barriers that were calculated at 0.6 eV or less, with 1.5 eV or more for holes, were 0.5 eV too low on average. About a fifth of the library was added after this comparison: most of its magnets, ordered alloys and semimetals, every crystal of over 24 atoms, and those with Pr, Nd or a noble gas. Eleven electron barriers with those metals, seven of them Cr's, were then 0.77 eV off, or 0.43 without Cr on BN, which was 2.2 eV too low. Three more were stopped unfinished.", "properties": {"electron barrier": {"bar": "missed, with an error in a change of substrate of 0.63 eV, against a bar of 0.40 and 1.31 for predicting no change", "least_change_taken_as_resolved": "0.65 eV"}, "hole barrier": {"bar": "missed, with an error in a change of substrate of 0.80 eV, against a bar of 0.40 and 1.71 for predicting no change", "least_change_taken_as_resolved": "0.8 eV"}}, "failed": {"a barrier's change between two metals on one substrate": "an error of 0.44 eV, against a bar of 0.40 and 0.38 for predicting no change", "work of separation": "an error in a change of 1.04 J/m², against a bar of 0.45 and 0.54 for predicting no change"}}, "known_limit": "Against measurements of liquid metals on crystals with a gap, this method's works of separation did worse than predicting no change. They are those of ideal, clean faces, and can be many times the measured ones, above all on diamond, SiC and nitrides.", "warnings": ["Nothing tests how far the two crystals would react in time, or whether this interface could be grown. Other faces, endings or oxygen contents can give very different values."], "caution": "Some of these results are doubtful; see the notes after them.", "substrate": {"formula": "PbTiO3", "space_group": "P4mm", "lattice_lengths_A": [3.895, 3.895, 4.133], "face": "(100)", "cells_in_the_ending": 1, "outer_planes_before_relaxing": "TiO₂, PbO at 1.9 Å", "on_the_relaxed_bare_face": "each element's outermost atom lies at a depth of 0.0 Å for O, 0.2 Å for Ti and 1.8 Å for Pb", "hse06_gap_eV": 2.86, "r2scan_rvv10_gap_without_spin_orbit_coupling_eV": 2.0, "spin_orbit_coupling_included": true, "bare_ionisation_energy_eV": 6.13, "bare_electron_affinity_eV": 3.27}, "film": {"formula": "MoSi2", "space_group": "I4/mmm", "lattice_lengths_A": [3.198, 3.198, 7.817], "face": "(101)", "cells_in_the_ending": 1, "outer_planes_before_relaxing": "Si, Mo at 1.0 Å, Si at 2.0 Å, Si at 3.0 Å", "on_the_relaxed_bare_face": "each element's outermost atom lies at a depth of 0.0 Å for Si and 1.0 Å for Mo", "note": "The lattice lengths are the unstrained crystal's, and the bare levels the strained film's.", "bare_work_function_eV": 5.14}, "fit": "5 cells of MoSi₂(101) on 4 of PbTiO₃(100), with [10-1] along [001], in 64.4 Å² and 160 atoms; the film is strained by −2.1% and −2.5% in the plane and +1.1% along its normal", "values": {"electron_barrier_eV": 0.5, "hole_barrier_eV": 2.36, "work_of_separation_J_per_m2": 1.76, "shortest_distance_across_A": 1.71, "interface_dipole_eV": 1.38}, "standard_errors": {"electron_barrier_eV": 0.2, "hole_barrier_eV": 0.2, "interface_dipole_eV": 0.2}, "definitions": {"electron_barrier_eV": "The substrate's conduction edge less the Fermi level.", "hole_barrier_eV": "The Fermi level less the substrate's valence edge.", "work_of_separation_J_per_m2": "The energy to part the interface into two relaxed slabs, with the film still strained.", "shortest_distance_across_A": "The shortest distance between an atom of the substrate and one of the film.", "interface_dipole_eV": "How far joining raises the film's levels against the substrate's, from where a common vacuum level puts them.", "standard_errors": "Rough allowances for tied endings, a field in a slab, charge in r²SCAN's bands or a semimetal's gap on the k-mesh. They aren't statistical, and leave out the method's own error."}, "search": ["the learned potential PET-MAD, with D3's dispersion, relaxed 32 placings of 2 pairs of endings, and has a work of separation of 1.91 J/m² for this one", "PbTiO₃ ends, before relaxing and in one cell of its face, in TiO₂, PbO at 1.9 Å", "MoSi₂ ends, before relaxing and in one cell of its face, in Si, Mo at 1.0 Å, Si at 2.0 Å, Si at 3.0 Å"], "other_endings": ["in the same DFT with PbTiO₃ ending in PbO, TiO₂ at 1.9 Å, which ranks 0.50 J/m² behind: electron barrier 0.76 eV, hole barrier 2.10 eV, dipole +2.11 eV and work of separation 1.27 J/m², with a bare ionisation energy of 5.13 eV for PbTiO₃ and Si–O nearest across (its joined cell's furthest atom, of O, moved 0.46 Å)"], "bonding": "shortest distance across 1.71 Å (Si–O, the film's atom first); contacts within 1.17 times their covalent radii and 0.7 Å of both atoms' shortest: Si–O 7.8 per nm² at 1.71–1.76 Å, Mo–O 3.1 per nm² at 2.30–2.43 Å, Mo–Ti 7.8 per nm² at 2.79–2.93 Å", "structure": {"cell_A": [[0.0, 8.266, 0.0], [-7.791, -4.133, 0.0], [0.0, 0.0, 43.2]], "symbols": "Pb O Ti O O Pb O Ti O O Pb O Ti O O Pb O Ti O O Pb O Ti O O Pb O Ti O O Pb O Ti O O Pb O Ti O O Pb O Ti O O Pb O Ti O O Pb O Ti O O Pb O Ti O O Pb O Ti O O Pb O Ti O O Pb O Ti O O Pb O Ti O O Pb O Ti O O Pb O Ti O O Pb O Ti O O Pb O Ti O O Si Mo Si Si Mo Si Si Mo Si Si Mo Si Si Mo Si Si Mo Si Si Mo Si Si Mo Si Si Mo Si Si Mo Si Si Mo Si Si Mo Si Si Mo Si Si Mo Si Si Mo Si Si Mo Si Si Mo Si Si Mo Si Si Mo Si Si Mo Si", "substrate_atoms": 100, "positions_from_the_learned_potential_A": [[-3.89, -0.17, 6.63], [-1.95, 2.58, 6.62], [-1.94, 2.21, 8.46], [-1.95, 0.44, 8.48], [-3.9, 2.58, 8.5], [-3.89, -0.01, 10.49], [-1.95, 2.56, 10.47], [-1.95, 2.23, 12.4], [-1.95, 0.44, 12.4], [-3.9, 2.54, 12.4], [-3.9, 0.02, 14.35], [-1.95, 2.54, 14.35], [-1.95, 2.23, 16.3], [-1.95, 0.44, 16.3], [-3.9, 2.54, 16.3], [-3.9, 0.02, 18.24], [-1.95, 2.54, 18.24], [-1.96, 2.25, 20.18], [-1.97, 0.45, 20.22], [-3.87, 2.55, 20.14], [-3.87, 0.07, 22.04], [-2.0, 2.56, 22.18], [-1.89, 2.4, 24.21], [-2.16, 0.39, 24.12], [-3.94, 3.18, 24.1], [-3.89, 3.96, 6.63], [-1.95, 6.71, 6.62], [-1.94, 6.35, 8.46], [-1.95, 4.57, 8.48], [-3.9, -1.55, 8.5], [-3.89, 4.12, 10.49], [-1.95, 6.69, 10.47], [-1.95, 6.36, 12.4], [-1.95, 4.58, 12.4], [-3.9, -1.59, 12.4], [-3.9, 4.15, 14.35], [-1.95, 6.68, 14.35], [-1.95, 6.36, 16.3], [-1.95, 4.58, 16.3], [-3.9, -1.59, 16.3], [-3.9, 4.15, 18.24], [-1.95, 6.68, 18.24], [-1.96, 6.38, 20.19], [-1.89, 4.58, 20.21], [-3.91, -1.59, 20.18], [-3.87, 4.24, 22.01], [-2.06, 6.69, 22.14], [-1.94, 6.45, 24.17], [-1.62, 4.5, 24.21], [-3.9, -1.92, 24.28], [-7.78, 3.96, 6.63], [-5.85, -1.55, 6.62], [-5.84, -1.92, 8.46], [-5.85, 4.57, 8.48], [-0.0, 2.58, 8.5], [-7.78, 4.12, 10.49], [-5.85, -1.57, 10.47], [-5.84, -1.9, 12.4], [-5.84, 4.58, 12.4], [0.0, 2.54, 12.4], [0.0, 0.02, 14.35], [-5.84, -1.59, 14.35], [-5.84, -1.9, 16.3], [-5.84, 4.58, 16.3], [0.0, 2.54, 16.3], [0.0, 0.02, 18.24], [-5.84, -1.59, 18.24], [-5.85, -1.9, 20.17], [-5.87, 4.58, 20.18], [-0.0, 2.54, 20.21], [-0.06, 0.06, 22.05], [-5.86, -1.66, 22.19], [-5.83, -1.86, 24.1], [-6.31, 4.49, 24.23], [-7.79, -1.69, 24.33], [-7.78, -0.17, 6.63], [-5.85, 2.58, 6.62], [-5.84, 2.21, 8.46], [-5.85, 0.44, 8.48], [-0.0, 6.71, 8.5], [-7.78, -0.01, 10.49], [-5.85, 2.56, 10.47], [-5.84, 2.23, 12.4], [-5.84, 0.44, 12.4], [0.0, 6.68, 12.4], [0.0, 4.15, 14.35], [-5.84, 2.54, 14.35], [-5.84, 2.23, 16.3], [-5.84, 0.44, 16.3], [0.0, 6.68, 16.3], [0.0, 4.15, 18.24], [-5.84, 2.54, 18.24], [-5.83, 2.25, 20.19], [-5.85, 0.45, 20.24], [-7.79, 2.54, 20.27], [-0.02, 4.21, 22.04], [-5.64, 2.59, 22.11], [-5.98, 2.35, 24.04], [-5.7, 0.38, 24.08], [-7.76, 2.38, 23.71], [-2.5, 1.37, 36.58], [-2.5, -1.0, 35.61], [-0.94, 0.75, 34.7], [-0.94, 6.65, 33.71], [-2.5, 0.14, 32.68], [-0.95, 1.92, 31.7], [-0.95, -0.43, 30.72], [-2.5, 1.33, 29.74], [-2.51, -1.02, 28.68], [-0.89, 0.76, 27.76], [-4.04, -1.64, 26.56], [-2.4, 0.24, 25.84], [-0.95, 5.5, 36.58], [-0.94, 3.14, 35.61], [-7.18, 0.75, 34.7], [-7.18, -1.62, 33.71], [-0.95, 4.28, 32.68], [-7.18, 1.92, 31.7], [-7.17, -0.43, 30.71], [-0.95, 5.48, 29.73], [-0.92, 3.12, 28.74], [-7.21, 0.75, 27.74], [-2.47, 2.5, 26.94], [-1.11, 4.39, 25.87], [-7.18, -2.76, 36.58], [-7.18, 3.14, 35.61], [-5.62, 4.89, 34.7], [-5.62, 2.51, 33.71], [-7.18, 4.28, 32.68], [-5.62, -2.22, 31.7], [-5.62, 3.71, 30.72], [-7.16, -2.77, 29.71], [-7.18, 3.12, 28.76], [-5.58, 4.91, 27.68], [-0.94, 6.69, 26.82], [-7.02, 4.23, 25.81], [-5.62, 1.37, 36.58], [-5.62, -1.0, 35.61], [-4.06, 0.75, 34.7], [-4.06, -1.62, 33.71], [-5.62, 0.14, 32.68], [-4.06, 1.92, 31.7], [-4.06, -0.43, 30.71], [-5.62, 1.33, 29.73], [-5.62, -1.03, 28.63], [-4.05, 0.73, 27.74], [-7.23, -1.58, 26.64], [-5.62, 0.24, 25.82], [-4.06, 5.5, 36.58], [-4.06, 3.14, 35.61], [-2.5, 4.89, 34.7], [-2.5, 2.51, 33.71], [-4.06, 4.28, 32.68], [-2.5, 6.05, 31.7], [-2.5, 3.71, 30.72], [-4.07, 5.49, 29.7], [-4.07, 3.11, 28.77], [-2.56, 4.9, 27.74], [-5.64, 2.49, 26.92], [-4.04, 3.84, 25.68]], "relaxed_positions_A": [[-3.89, -0.17, 6.63], [-1.95, 2.58, 6.62], [-1.94, 2.21, 8.46], [-1.95, 0.44, 8.48], [-3.9, 2.58, 8.5], [-3.89, -0.01, 10.49], [-1.95, 2.56, 10.47], [-1.95, 2.23, 12.4], [-1.95, 0.44, 12.4], [-3.9, 2.54, 12.4], [-3.9, 0.02, 14.35], [-1.95, 2.54, 14.35], [-1.95, 2.23, 16.3], [-1.95, 0.44, 16.3], [-3.9, 2.54, 16.3], [-3.9, 0.02, 18.24], [-1.95, 2.54, 18.24], [-1.96, 2.24, 20.21], [-1.97, 0.45, 20.21], [-3.88, 2.56, 20.12], [-3.88, -0.0, 22.09], [-2.03, 2.55, 22.17], [-1.88, 2.39, 24.21], [-2.19, 0.4, 24.14], [-3.98, 3.19, 24.1], [-3.89, 3.96, 6.63], [-1.95, 6.71, 6.62], [-1.94, 6.35, 8.46], [-1.95, 4.57, 8.48], [-3.9, -1.55, 8.5], [-3.89, 4.12, 10.49], [-1.95, 6.69, 10.47], [-1.95, 6.36, 12.4], [-1.95, 4.58, 12.4], [-3.9, -1.59, 12.4], [-3.9, 4.15, 14.35], [-1.95, 6.68, 14.35], [-1.95, 6.36, 16.3], [-1.95, 4.58, 16.3], [-3.9, -1.59, 16.3], [-3.9, 4.15, 18.24], [-1.95, 6.68, 18.24], [-1.95, 6.37, 20.21], [-1.9, 4.58, 20.21], [-3.91, -1.59, 20.16], [-3.86, 4.25, 22.01], [-2.05, 6.69, 22.12], [-1.9, 6.43, 24.2], [-1.64, 4.49, 24.22], [-3.87, -1.9, 24.24], [-7.78, 3.96, 6.63], [-5.85, -1.55, 6.62], [-5.84, -1.92, 8.46], [-5.85, 4.57, 8.48], [-0.0, 2.58, 8.5], [-7.78, 4.12, 10.49], [-5.85, -1.57, 10.47], [-5.84, -1.9, 12.4], [-5.84, 4.58, 12.4], [0.0, 2.54, 12.4], [0.0, 0.02, 14.35], [-5.84, -1.59, 14.35], [-5.84, -1.9, 16.3], [-5.84, 4.58, 16.3], [0.0, 2.54, 16.3], [0.0, 0.02, 18.24], [-5.84, -1.59, 18.24], [-5.85, -1.91, 20.2], [-5.86, 4.58, 20.16], [-0.0, 2.54, 20.2], [-0.05, 0.04, 22.07], [-5.83, -1.68, 22.18], [-5.82, -1.9, 24.18], [-6.34, 4.47, 24.26], [-7.81, -1.7, 24.27], [-7.78, -0.17, 6.63], [-5.85, 2.58, 6.62], [-5.84, 2.21, 8.46], [-5.85, 0.44, 8.48], [-0.0, 6.71, 8.5], [-7.78, -0.01, 10.49], [-5.85, 2.56, 10.47], [-5.84, 2.23, 12.4], [-5.84, 0.44, 12.4], [0.0, 6.68, 12.4], [0.0, 4.15, 14.35], [-5.84, 2.54, 14.35], [-5.84, 2.23, 16.3], [-5.84, 0.44, 16.3], [0.0, 6.68, 16.3], [0.0, 4.15, 18.24], [-5.84, 2.54, 18.24], [-5.82, 2.24, 20.2], [-5.85, 0.45, 20.24], [-7.78, 2.55, 20.25], [0.02, 4.17, 22.1], [-5.65, 2.59, 22.1], [-5.96, 2.34, 24.05], [-5.73, 0.37, 24.1], [-7.75, 2.35, 23.63], [-2.53, 1.37, 36.63], [-2.52, -0.99, 35.65], [-0.97, 0.76, 34.75], [-0.97, 6.65, 33.75], [-2.53, 0.15, 32.72], [-0.97, 1.92, 31.74], [-0.97, -0.43, 30.74], [-2.53, 1.32, 29.77], [-2.52, -1.03, 28.72], [-0.92, 0.75, 27.77], [-4.08, -1.66, 26.52], [-2.41, 0.23, 25.86], [-0.97, 5.51, 36.63], [-0.97, 3.14, 35.65], [-7.2, 0.76, 34.75], [-7.2, -1.61, 33.75], [-0.97, 4.28, 32.72], [-7.2, 1.92, 31.74], [-7.19, -0.43, 30.75], [-0.96, 5.47, 29.76], [-0.96, 3.11, 28.76], [-7.23, 0.74, 27.73], [-2.48, 2.48, 26.94], [-1.12, 4.36, 25.89], [-7.2, -2.76, 36.63], [-7.2, 3.14, 35.65], [-5.64, 4.89, 34.75], [-5.64, 2.52, 33.75], [-7.2, 4.28, 32.72], [-5.64, -2.21, 31.74], [-5.64, 3.71, 30.74], [-7.18, -2.78, 29.73], [-7.2, 3.11, 28.77], [-5.62, 4.9, 27.67], [-0.99, 6.67, 26.84], [-7.07, 4.15, 25.83], [-5.64, 1.37, 36.63], [-5.64, -0.99, 35.65], [-4.08, 0.76, 34.75], [-4.08, -1.61, 33.75], [-5.64, 0.15, 32.72], [-4.08, 1.92, 31.74], [-4.09, -0.43, 30.74], [-5.64, 1.32, 29.76], [-5.64, -1.03, 28.67], [-4.06, 0.71, 27.72], [-7.24, -1.6, 26.63], [-5.66, 0.22, 25.83], [-4.08, 5.51, 36.63], [-4.08, 3.14, 35.65], [-2.53, 4.89, 34.75], [-2.53, 2.52, 33.75], [-4.08, 4.28, 32.72], [-2.53, 6.06, 31.74], [-2.53, 3.7, 30.75], [-4.09, 5.49, 29.72], [-4.09, 3.1, 28.77], [-2.57, 4.89, 27.75], [-5.66, 2.45, 26.92], [-4.07, 3.81, 25.7]], "largest_force_eV_per_A": 0.059}, "notes_on_the_results": {"warnings": ["The Fermi level has reached r²SCAN's own conduction band, whose carriers hold it back, so the barriers are less sure. The edges are read just behind the relaxed atoms."]}, "run_times": ["structure search with the learned potential PET-MAD and D3 (160 atoms): 498 s on 16 vCPUs (AMD EPYC).", "r²SCAN+rVV10 potentials and edges of a bulk crystal in our DFT code (5 atoms): 4 s on 16 vCPUs (AMD EPYC).", "HSE06 band edges of a bulk crystal in our DFT code (5 atoms): 10 s on 16 vCPUs (AMD EPYC).", "r²SCAN+rVV10 relaxation of a slab in our DFT code, 5 runs (60 to 160 atoms): 37 to 254 s each on 16 vCPUs (AMD EPYC).", "r²SCAN+rVV10 single point of a slab in our DFT code, 2 runs (160 atoms): 172 to 206 s each on 60 vCPUs (AMD EPYC).", "r²SCAN+rVV10 single point of a slab in our DFT code, 3 runs (60 to 100 atoms): 27 to 169 s each on 16 vCPUs (AMD EPYC, Intel Xeon)."]}